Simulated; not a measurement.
{"material": "amorphous Al₇₁Si₂₄Y₅ oxide", "family": "silicate, aluminate and oxynitride glasses", "design": {"Al": 71, "Mg": 0, "Sr": 0, "La": 0, "Y": 5, "Sc": 0, "Ta": 0, "Ti": 0, "nitrogen": 0}, "nominal_atomic_percent": {"Al": 27.1, "Si": 9.16, "Y": 1.91, "O": 61.83}, "method": "One small cell of this glass, which a learned potential quenched from the melt. r²SCAN in the DFT code relaxed the atoms without spin, in a cell whose volume the potential had set, and HSE06 was run on the result. A gap lies between a cell's highest filled and lowest empty levels at Γ, so tail and defect states count. The formation energy is from the elements' crystals and O₂ and N₂ molecules, with no correction. The quench is many orders of magnitude faster than any real melt's, and the glass has no hydrogen or pores, so a deposited film may be denser or lighter. This composition may crystallise or unmix when it is really melted.", "check_against_measurements": "None of these values has been checked against measurements.", "atoms_in_the_cell": {"Al": 21, "O": 49, "Si": 8, "Y": 1}, "shows_crystalline_order": false, "formation_energy_ev_per_atom": -3.051, "r2scan_gap_ev": 4.148, "hse06_gap_ev": 5.234, "relaxation": {"converged": true, "steps": 7, "energy_change_ev": -0.083, "largest_force_left_ev_per_angstrom": 0.046}, "structure_from_the_learned_potential": {"cubic_cell_side_angstrom": 9.935, "positions_angstrom": {"Al": [[5.765, 3.777, 6.344], [8.331, 3.199, 3.402], [2.913, 2.64, 1.371], [4.499, 5.551, 1.459], [3.674, 3.608, 8.854], [8.797, 3.997, 0.098], [9.367, 7.255, 0.555], [5.1, 3.235, 3.454], [8.313, 8.303, 6.134], [8.916, 1.398, 0.809], [3.269, 1.967, 5.893], [8.839, 5.378, 5.654], [3.613, 0.41, 8.746], [0.366, 4.823, 2.526], [2.443, 7.567, 2.84], [4.538, 6.155, 7.38], [9.623, 7.858, 3.582], [5.419, 8.284, 9.798], [5.02, 0.295, 2.525], [6.715, 7.665, 2.176], [1.758, 5.569, 0.503]], "O": [[7.463, 4.212, 6.046], [4.819, 4.398, 7.774], [5.059, 5.718, 5.745], [7.688, 4.971, 8.993], [8.49, 9.138, 4.435], [9.781, 5.491, 0.789], [5.751, 6.7, 1.003], [8.004, 7.551, 9.465], [4.354, 2.019, 2.377], [4.6, 2.986, 5.173], [1.153, 7.319, 9.687], [0.159, 1.368, 7.253], [9.732, 0.207, 9.702], [6.196, 0.481, 3.788], [9.527, 8.765, 7.323], [2.415, 1.128, 4.645], [2.232, 4.797, 8.842], [6.292, 2.086, 7.128], [7.853, 6.656, 6.928], [5.896, 9.114, 1.424], [3.073, 7.052, 7.718], [6.709, 3.494, 3.074], [3.455, 9.398, 2.743], [0.163, 3.489, 8.87], [9.237, 6.995, 5.061], [8.419, 1.86, 4.547], [8.009, 2.397, 9.62], [3.286, 1.957, 9.554], [1.911, 9.517, 8.248], [4.593, 4.991, 3.183], [8.522, 7.655, 2.105], [3.614, 8.676, 9.664], [1.174, 8.944, 3.301], [1.776, 1.417, 2.052], [0.245, 4.595, 6.631], [3.034, 6.565, 1.369], [5.743, 6.992, 8.412], [4.134, 4.092, 0.58], [6.827, 9.41, 6.542], [1.835, 4.142, 1.697], [5.485, 9.907, 8.778], [9.201, 3.223, 1.771], [6.126, 7.116, 3.718], [8.345, 0.648, 2.243], [2.476, 3.055, 7.14], [4.137, 0.758, 6.961], [0.896, 6.565, 2.844], [9.314, 4.553, 3.986], [3.457, 7.092, 4.164]], "Si": [[5.836, 0.509, 7.24], [2.135, 0.384, 3.233], [4.837, 6.303, 4.234], [7.359, 6.46, 8.454], [7.824, 0.548, 3.78], [2.371, 7.998, 8.799], [1.222, 3.976, 7.749], [0.24, 0.039, 8.126]], "Y": [[8.443, 2.683, 7.386]]}}, "structure_relaxed_by_dft": {"cubic_cell_side_angstrom": 9.935, "positions_angstrom": {"Al": [[5.782, 3.741, 6.347], [8.318, 3.211, 3.424], [2.906, 2.638, 1.382], [4.512, 5.56, 1.46], [3.679, 3.614, 8.861], [8.788, 3.962, 0.096], [9.368, 7.264, 0.557], [5.111, 3.258, 3.454], [8.313, 8.284, 6.126], [8.906, 1.35, 0.791], [3.25, 1.972, 5.877], [8.836, 5.38, 5.65], [3.62, 0.411, 8.735], [0.33, 4.794, 2.513], [2.422, 7.55, 2.844], [4.543, 6.153, 7.378], [9.623, 7.862, 3.584], [5.438, 8.289, 9.803], [5.034, 0.323, 2.539], [6.716, 7.699, 2.188], [1.755, 5.562, 0.513]], "O": [[7.452, 4.206, 6.009], [4.818, 4.391, 7.761], [5.061, 5.759, 5.742], [7.698, 4.948, 8.97], [8.501, 9.146, 4.438], [9.783, 5.492, 0.762], [5.748, 6.73, 1.02], [7.999, 7.535, 9.465], [4.339, 2.045, 2.397], [4.599, 2.993, 5.173], [1.165, 7.325, 9.695], [0.16, 1.337, 7.249], [9.721, 0.152, 9.693], [6.211, 0.509, 3.795], [9.518, 8.731, 7.33], [2.408, 1.143, 4.62], [2.232, 4.795, 8.842], [6.31, 2.073, 7.113], [7.837, 6.641, 6.919], [5.909, 9.148, 1.419], [3.08, 7.045, 7.74], [6.709, 3.509, 3.042], [3.475, 9.412, 2.737], [0.181, 3.445, 8.891], [9.246, 7.002, 5.068], [8.413, 1.873, 4.565], [8.011, 2.365, 9.618], [3.293, 1.963, 9.552], [1.915, 9.505, 8.253], [4.599, 5.018, 3.185], [8.523, 7.663, 2.107], [3.628, 8.687, 9.668], [1.182, 8.947, 3.285], [1.762, 1.404, 2.026], [0.216, 4.568, 6.657], [3.033, 6.553, 1.372], [5.749, 6.984, 8.42], [4.14, 4.105, 0.577], [6.825, 9.396, 6.558], [1.833, 4.139, 1.703], [5.483, 9.913, 8.772], [9.187, 3.265, 1.789], [6.107, 7.155, 3.721], [8.354, 0.657, 2.256], [2.468, 3.049, 7.145], [4.132, 0.773, 6.957], [0.877, 6.558, 2.833], [9.306, 4.562, 3.997], [3.434, 7.111, 4.177]], "Si": [[5.838, 0.508, 7.234], [2.148, 0.382, 3.213], [4.82, 6.335, 4.24], [7.372, 6.444, 8.45], [7.841, 0.565, 3.795], [2.381, 8.003, 8.817], [1.215, 3.964, 7.767], [0.232, 0.013, 8.118]], "Y": [[8.469, 2.676, 7.361]]}}, "run_times": ["a learned potential's quench at 7 K/ps in LAMMPS, 4 melts to a run, 4 runs (398 to 401 atoms): 4,414 to 4,546 s each on 4 vCPUs (AMD EPYC).", "a learned potential's quench of 6 small cells in LAMMPS (81 atoms): 176 s on 4 vCPUs (AMD EPYC).", "r²SCAN relaxation, 6 runs (79 to 81 atoms): 12 to 42 s each on 16 vCPUs (AMD EPYC, Intel Xeon).", "r²SCAN single point, 6 runs (79 to 81 atoms): 5 to 11 s each on 16 vCPUs (AMD EPYC, Intel Xeon).", "HSE06 single point, 6 runs (79 to 81 atoms): 11 to 25 s each on 16 vCPUs (AMD EPYC)."]}